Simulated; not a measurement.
{"step": "CH2CH(O)CHCH* + O* → CH2CH(O)CHC* + OH*", "face": "Ir(111)", "method": "r²SCAN+rVV10 single points in two plane-wave PAW programs, our DFT code and VASP 6.6.1 (at 600 eV, mostly on its GW or hard potentials, with real-space projectors and from a rough start in RPBE), on a saddle and the minima on its two sides, as rev-vdW-DF2 made them from a learned potential's path. They share the slab of 96 atoms, the k-mesh and the smearing. Both values are without spin, so that they can be compared. rev-vdW-DF2 found no moment at the saddle, though r²SCAN may have a lower, magnetic state. The minima needn't be the lowest states of the reactants and products, and a star marks what is adsorbed. This tests the programs, and says nothing of the functional's own error.", "bonded": {"before": "C to 2 Ir; C to 1 Ir (×2); O to 1 Ir; O to 3 Ir", "top": "C to 3 Ir; C to 1 Ir (×2); O to 1 Ir; O to 2 Ir", "after": "C to 3 Ir; C to 1 Ir (×2); O to 1 Ir; O to 2 Ir"}, "top_above_the_minimum_before_it_eV": {"our DFT code": 1.165, "VASP": 1.16, "difference": "0.005 eV, 0.4% of their mean size"}, "top_above_the_minimum_after_it_eV": {"our DFT code": 1.011, "VASP": 1.008, "difference": "0.003 eV, 0.3% of their mean size"}, "run_times": ["r²SCAN+rVV10 single point on a slab in our DFT code, with a search for lower electronic states, 3 runs (107 atoms): 278 to 878 s each on 16 vCPUs (AMD EPYC, Intel Xeon)."]}